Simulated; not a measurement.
{"property": "structure and energy of a dislocation's core", "host": "InP", "host_structure": "zinc-blende", "dislocation": "Frank partial of interstitial type", "burgers_vector": "1/3⟨111⟩, 3.41 Å long", "line": "⟨110⟩", "fault_plane": "{111}", "form": "In core: 5/7 ring, with every atom fourfold; P core: a bonding that a classical potential proposed (rings as seen along the line)", "series": "The Frank partial of interstitial type by host and by form, and the dislocations of InP.", "cell": "A periodic cell of 312 atoms, 8.4 Å long along the line, has two straight dislocations of opposite sign, joined by a ribbon of extrinsic stacking fault. Each lies 21 Å from the nearest other, and the cell was strained to cancel its mean stress, except along the line. The two cores are chemically unlike, and can carry opposite charges, which shifts each one's electrostatic potential.", "method": "Plane-wave PAW DFT, at 0 K, with no vibrations or spin–orbit coupling. Every run has a cutoff of 330 eV (the middle of its fade, and below the program's default for many elements) and Gaussian smearing of 0.01 eV. r²SCAN relaxed the structures, at its own lattice. The values in HSE06 and a dielectric-dependent r²SCAN hybrid (10.3% exact exchange, which is 1/ε∞ in r²SCAN) are single points on those. Each supercell's energy follows the DFT code's search for lower electronic states, magnetic ones included. Forces are under 0.005 eV/Å on a 1×1×2 k-mesh that is shifted by a quarter step. The final energies and bands are on Γ-centred meshes, of 1×1×6 in r²SCAN, and 1×1×4 in HSE06 and the dielectric-dependent r²SCAN hybrid.", "search": "Classical potentials, fitted to other crystals of this sort or to this one, relaxed 7854 starts from elasticity, some after heating. DFT relaxed 3 of their low or well-known forms. The learned potential PET-MAD then relaxed 160 random leaps from the lowest, and DFT relaxed none of its other forms. Only neutral, stoichiometric cells of this period were tried.", "definition": "Energies are for each Å of one dislocation, as the mean of the two. The excess is over the same atoms in the perfect crystal, and depends on this cell. The core's energy is that less the array's anisotropic elastic energy and the fault's, such that a lone dipole of width d along x has 2 E_core + 2 K ln(d/b) + γd. So it depends on the choice of b as the core's radius. The excess volume is the cell's over the crystal's for the same atoms, at the crystal's length along the line.", "known_errors": "This kind of calculation missed its check against measurements. Only 4 of 11 HSE06 level depths were within a factor of 1.5 (median error 61%), and those of partials in CdTe, ZnSe and GaN, which charge each other in these cells, were 680–850% too deep. r²SCAN matched 9 of 11 imaged forms, no better than guessing, missing AlN's edge and GaN's mixed core. Two spacings in CdTe were 1% and 11% too wide. Energies and bond lengths are unchecked. For the lowest forms of 12 partials and Lomer dislocations, a cell with 1.8 times the atoms changed the core's energy by 0.005 eV/Å (2%) on average, and the array's HSE06 gap by 0.05 eV (5%). Split and metallic cores can change several times as much. In 19 random cases, twice as many leaps from another seed found a lower form twice, by up to 0.015 eV/Å (4%), and once missed the first search's, by 0.07 eV/Å (12%). In 58 tests of r²SCAN, PBEsol and RPBE on small cells, these settings gave forces within 0.5% of those at 600 eV with the default cores.", "doubts": ["Some of these results are doubtful; see the notes after them."], "excess_energy_eV_per_ang": {"r²SCAN": 0.855, "HSE06": 0.878, "dielectric-dependent r²SCAN hybrid": 0.891}, "agreement": "They span 0.036 eV/Å, or 4% of their mean size.", "in_r²SCAN": {"core_energy_eV_per_ang": 0.679, "elastic_energy_eV_per_ang": 0.164, "prefactor_K_eV_per_ang": 0.29, "fault_energy_mJ_per_m2": 19, "excess_volume_ang3_per_ang": -0.4, "crystal": {"lattice_ang": {"a": 5.907}, "stiffness_GPa": {"C11": 98, "C12": 53, "C44": 46}}}, "Kohn_Sham_levels": {"about": "In eV above the perfect crystal's valence edge, as the potential at the atoms farthest from the cores places it, and at the mesh's k-points. They include the shifts from the array's strain and its fault. Where has_gap is false, bands overlap or are partly filled. bands has up to four filled and four empty ones that reach into the gap (in a magnetic cell each is one spin's), each as its lowest and highest level, its filling, and at its end nearest mid-gap its shares within 2.3 bonds of the In core and the P core (where an even spread gives 0.11).", "r²SCAN": {"crystal's_gap": 1.03, "highest_filled_level": 0.79, "lowest_empty_level": 0.85, "has_gap": true}, "HSE06": {"crystal's_gap": 1.36, "highest_filled_level": 0.94, "lowest_empty_level": 1.17, "has_gap": true, "bands": [[-0.15, 0.06, 1.0, 0.14, 0.21], [-0.1, 0.14, 1.0, 0.13, 0.42], [0.15, 0.44, 1.0, 0.0, 0.93], [0.17, 0.93, 1.0, 0.89, 0.0], [1.17, 1.8, 0.0, 0.22, 0.13]]}, "dielectric-dependent r²SCAN hybrid": {"crystal's_gap": 1.5, "highest_filled_level": 0.85, "lowest_empty_level": 1.3, "has_gap": true}}, "structure_in_r²SCAN": {"about": "z is along the line, and y normal to {111}. The atoms nearest to a core are given as element, x, y and z in Å from its middle, and Löwdin charge in e (less the cell's mean). Atoms count as bonded within 1.2 times the crystal's bond, and like ones that share no unlike neighbour within 1.22 times their covalent radii's sum and 1.4 bonds (1.5 if both lack a neighbour). A core is named after the element of most of its oddly bonded atoms.", "cell_ang": [[21.74, -22.04, -0.11], [21.89, 22.04, -0.23], [0.0, 0.0, 8.35]], "In core": {"period_ang": 4.18, "in_8.35_ang_of_line": {"rings_of_3_4_5_or_7_atoms": {"5": 4, "7": 6}, "atoms_without_their_four_usual_neighbours": {"In bonded to 2 In and 2 P": 4}}, "shortest_and_longest_bonds_ang": {"In–P": [2.49, 2.76], "In–In": [2.8, 2.88]}, "least_and_greatest_bond_angle_deg": [82, 138], "least_and_greatest_Voronoi_volume_percent_over_the_crystal's": [-9.2, 10.2], "electron's_potential_energy_around_it_over_the_far_atoms'_eV": 0.03, "atoms": ["In 0.83 -0.95 3.69 0.15", "In 0.83 -0.95 7.86 0.15", "In 1.53 0.84 1.65 0.11", "In 1.54 0.85 5.83 0.11", "P -1.33 -1.82 2.58 -0.32", "P -1.33 -1.82 6.75 -0.32", "In -2.41 -0.64 0.45 0.32", "In -2.41 -0.64 4.63 0.32", "P -2.22 2.10 0.17 -0.31", "P -2.22 2.10 4.35 -0.31", "P 1.29 3.30 2.07 -0.29", "P 1.29 3.30 6.25 -0.29", "In -0.09 3.71 0.00 0.33", "In -0.09 3.71 4.18 0.33", "P 2.68 -2.67 4.04 -0.32", "P 2.68 -2.67 8.21 -0.32", "P 4.00 0.44 1.91 -0.31", "P 4.02 0.44 6.09 -0.31", "In 3.98 -2.06 1.95 0.31", "In 4.00 -2.06 6.13 0.31", "In -3.49 2.97 2.25 0.30", "In -3.49 2.97 6.43 0.30", "In -1.19 -4.44 2.39 0.32", "In -1.19 -4.44 6.57 0.32"]}, "P core": {"period_ang": 8.35, "in_8.35_ang_of_line": {"rings_of_3_4_5_or_7_atoms": {"4": 1, "5": 4, "7": 7}, "atoms_without_their_four_usual_neighbours": {"In bonded to 5 P": 1, "P bonded to 2 In and 1 P": 1, "P bonded to 2 In and 2 P": 2, "P bonded to 3 In and 1 P": 1}}, "shortest_and_longest_bonds_ang": {"In–P": [2.46, 2.97], "P–P": [2.15, 2.19]}, "least_and_greatest_bond_angle_deg": [72, 142], "least_and_greatest_Voronoi_volume_percent_over_the_crystal's": [-18.2, 12.2], "electron's_potential_energy_around_it_over_the_far_atoms'_eV": 0.03, "atoms": ["P -0.04 -0.06 0.56 -0.26", "P -0.18 -0.11 3.85 -0.05", "P -0.23 -1.02 5.84 -0.17", "P -0.88 -1.26 2.14 0.06", "In 1.97 0.77 2.00 0.31", "In 2.07 0.52 6.19 0.33", "In -1.80 1.78 0.16 0.28", "In -1.96 1.78 4.12 0.28", "In -2.82 -1.02 6.29 0.29", "P 3.26 -0.30 4.02 -0.28", "P 3.31 -0.30 8.29 -0.30", "P -3.06 1.42 6.34 -0.32", "In -3.38 -1.08 2.08 0.27", "P -3.34 1.38 2.08 -0.32", "In -0.28 -3.65 6.07 0.31", "P 1.95 3.27 6.21 -0.31", "In -0.40 -3.79 2.00 0.30", "P 2.03 3.42 2.03 -0.31", "In 3.20 -2.93 8.25 0.32", "P 0.91 -4.25 8.23 -0.30", "In 3.23 -2.95 4.04 0.32", "P 1.00 -4.38 4.02 -0.32", "P -4.11 -1.95 4.29 -0.31", "P -4.11 -1.98 8.23 -0.30", "P -1.60 4.28 4.13 -0.31", "P -1.59 4.30 8.35 -0.31", "In 0.94 4.51 4.13 0.31", "In 0.94 4.52 8.29 0.31"]}}, "notes_on_the_results": {"doubts": ["In r²SCAN this cell has little or no gap, so its energy and structure may depend on the few k-points along the line, and a hybrid's gap or moments there can be false."]}, "run_times": ["r²SCAN relaxations of a clean dipole's atoms and cell, in the DFT code, 2 runs (312 atoms): 62 to 64 s each on one H200.", "r²SCAN single point of a clean dipole, with a search for lower electronic states, in the DFT code (312 atoms): 88 s on one H200.", "HSE06 single point of a clean dipole, with a search for lower electronic states, in the DFT code (312 atoms): 131 s on one H200.", "dielectric-dependent r²SCAN hybrid single point of a clean dipole, with a search for lower electronic states, in the DFT code (312 atoms): 196 s on one H200.", "r²SCAN relaxations of the stacking fault alone, in the DFT code (14 atoms): 99 s on 8 vCPUs (AMD EPYC).", "a search for other forms of the cores, with the learned potential PET-MAD (312 atoms): 575 s on 16 vCPUs (AMD EPYC).", "r²SCAN single point of the perfect supercell, with a search for lower electronic states, in the DFT code (288 atoms): 24 s on one H200.", "HSE06 single point of the perfect supercell, with a search for lower electronic states, in the DFT code (288 atoms): 36 s on one H200.", "dielectric-dependent r²SCAN hybrid single point of the perfect supercell, with a search for lower electronic states, in the DFT code (288 atoms): 47 s on one H200.", "r²SCAN relaxations of a clean dipole's atoms and cell, in the DFT code (312 atoms): 72 s on one H100."]}